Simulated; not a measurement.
{"material": "perovskite CaTiO₃ with 2 Ba for Ca and 2 Zr for Ti in 8 formula units, with its cations in a quasi-random order, stress-free", "wanted": "its energy against competing phases", "series": ["perovskite ATiO₃ with 2 Ba for A and 2 Zr for Ti in 8 formula units, with its cations in a quasi-random order, stress-free: A changes", "perovskite CaTiO₃ with 2 M for Ca and 2 Zr for Ti in 8 formula units, with its cations in a quasi-random order, stress-free: M changes", "perovskite CaTiO₃ with n times 1 Ba for Ca and 1 Zr for Ti, with its cations in a quasi-random order, stress-free: the share changes", "perovskite CaTiO₃ with 2 Ba for Ca and 2 M for Ti in 8 formula units, with its cations in a quasi-random order, stress-free: M changes", "perovskite CaTiO₃ with 2 Ba for Ca in 8 formula units, made neutral, with its cations in a quasi-random order, stress-free: what makes it neutral changes"], "method": "Plane-wave PAW DFT in VASP 6.6.1 (a patched build, r10), at 0 K and without spin, in a neutral periodic cell, Ca₆Ba₂Ti₆Zr₂O₂₄. It has a cutoff of 600 eV, mostly the GW potentials, a correction for Pulay stress, and 8 k-points, moved a quarter of a step off Γ. Its cations' order is the one in that cell whose pair correlations are nearest to a random alloy's. The learned potential PET-MAD searched for distortions from 34 shaken starts, and PBEsol relaxed its lowest 2 minima and went on from the lowest. As the cell repeats, its added Ba and Zr atoms form endless rows of sites under 4 Å apart. Each functional relaxed the atoms and the lattice itself, and went on downhill wherever a vibration at Γ was unstable, alone or with a strain, whose stiffness was taken from the learned potential. So only distortions with this cell's period were tried. Each other phase has its own search and relaxations, in a cell and on a k-mesh of its own. HSE06's energies are for the r²SCAN+rVV10 structures, as PBEsol's on a fine k-mesh plus the hybrid's change from it on a coarse one.", "definitions": "A formula unit is that of the undoped host, CaTiO₃, with its share of any added or missing atoms. Energies have no zero-point or thermal part, and no surfaces. A cell's framework is the bonds of the cations on Ti's sites, up to 1.3 times each one's mean length. The cell counts as its phase while it keeps most of the ideal framework's bonds, gains few others, and keeps roughly its shape, so it may be tilted, distorted, or rebuilt around a dopant. Coordinations are Hoppe's effective ones. Other compounds of these elements, which weren't tried, may lie lower.", "known_errors": ["These energies have no check against measurements for such oxides.", "In four cases, finer k-meshes moved these energies by up to 1.5 meV per formula unit (6% of that difference), and HSE06's by up to 4 meV (1% of that one).", "A doped cell is one arrangement, and not an average over them. So the arrangement, and the cell's shape, can decide the sign of a change, and of a trend with the share.", "The learned potential slightly favours polar forms. Of the first 135 cells that were searched again from another seed, two ended lower, by 1 and 4 meV per formula unit. "], "a_formula_unit_could_split_into": {"perovskite CaTiO₃": 0.75, "perovskite BaZrO₃": 0.25}, "its energy over the compounds into which it could split, in meV per formula unit": {"r²SCAN+rVV10": 211.5, "PBEsol": 178.2, "LDA": 202.7, "HSE06": 195.2, "methods_agree_on_the_sign": "yes"}, "each_phase_in_r²SCAN+rVV10": {"perovskite": {"space_group": "Cc", "a_b_c_A": [3.973, 3.903, 3.903], "volume_per_formula_unit_A3": 60.51, "mean_bond_A_and_coordination": {"Ba": [2.79, 10.4], "Ca": [2.49, 7.6], "Ti": [1.933, 5.2], "Zr": [2.075, 5.9]}, "framework's_bonds": {"ideal": 48, "lost": 0, "new": 0}, "largest_shift_from_an_ideal_site_A": 0.57, "HSE06_gap_eV": 4.22}, "perovskite CaTiO₃": {"space_group": "Pnma", "a_b_c_A": [3.813, 3.813, 3.802], "volume_per_formula_unit_A3": 55.25, "mean_bond_A_and_coordination": {"Ca": [2.462, 7.7], "Ti": [1.953, 6.0]}, "framework's_bonds": {"ideal": 24, "lost": 0, "new": 0}, "largest_shift_from_an_ideal_site_A": 0.44, "HSE06_gap_eV": 3.97}, "perovskite BaZrO₃": {"space_group": "I4/mcm", "a_b_c_A": [4.192, 4.197, 4.192], "volume_per_formula_unit_A3": 73.77, "mean_bond_A_and_coordination": {"Ba": [2.96, 11.9], "Zr": [2.098, 6.0]}, "framework's_bonds": {"ideal": 24, "lost": 0, "new": 0}, "largest_shift_from_an_ideal_site_A": 0.1, "HSE06_gap_eV": 4.75}}, "run_times": ["a search with the learned potential PET-MAD, 3 runs (20 to 40 atoms): 70 to 369 s each on 16 vCPUs (AMD EPYC, Intel Xeon).", "PBEsol relaxation in VASP, 3 runs (40 atoms): 263 to 831 s each on 32 vCPUs (AMD EPYC).", "PBEsol forces on displaced atoms in VASP, 7 runs (40 atoms): 1,154 to 2,382 s each on 32 vCPUs (AMD EPYC, Intel Xeon).", "r²SCAN+rVV10 relaxation in VASP (40 atoms): 1,272 s on 32 vCPUs (Intel Xeon).", "PBEsol permittivity and Born charges by perturbation theory in VASP, 2 runs (40 atoms): 1,834 to 2,288 s each on 32 vCPUs (AMD EPYC, Intel Xeon).", "r²SCAN+rVV10 forces on displaced atoms in VASP, 5 runs (40 atoms): 808 to 1,862 s each on 32 vCPUs (AMD EPYC, Intel Xeon).", "r²SCAN+rVV10 relaxation under constant forces in VASP, 4 runs (40 atoms): 943 to 1,798 s each on 32 vCPUs (AMD EPYC, Intel Xeon).", "r²SCAN+rVV10 levels on a fine mesh in VASP (40 atoms): 659 s on 32 vCPUs (AMD EPYC).", "PBEsol relaxation under constant forces in VASP, 2 runs (40 atoms): 616 to 780 s each on 32 vCPUs (AMD EPYC, Intel Xeon).", "PBEsol levels on a fine mesh in VASP, 2 runs (40 atoms): 564 to 659 s each on 32 vCPUs (AMD EPYC).", "LDA relaxation in VASP (40 atoms): 314 s on 32 vCPUs (AMD EPYC).", "LDA forces on displaced atoms in VASP, 3 runs (40 atoms): 420 to 1,134 s each on 32 vCPUs (AMD EPYC).", "LDA permittivity and Born charges by perturbation theory in VASP (40 atoms): 2,424 s on 32 vCPUs (Intel Xeon).", "LDA relaxation under constant forces in VASP, 2 runs (40 atoms): 337 to 419 s each on 32 vCPUs (AMD EPYC, Intel Xeon).", "LDA levels on a fine mesh in VASP (40 atoms): 443 s on 32 vCPUs (AMD EPYC).", "HSE06 single point in VASP, 3 runs (20 to 40 atoms): 317 to 1,089 s each on 32 vCPUs (AMD EPYC, Intel Xeon).", "dielectric-dependent hybrid single point in VASP (40 atoms): 901 s on 32 vCPUs (Intel Xeon).", "PBEsol relaxation in VASP, 6 runs (20 atoms): 103 to 1,376 s each on 16 vCPUs (AMD EPYC, Intel Xeon).", "PBEsol forces on displaced atoms in VASP, 3 runs (20 atoms): 582 to 1,087 s each on 16 vCPUs (AMD EPYC).", "r²SCAN+rVV10 relaxation in VASP, 3 runs (20 atoms): 630 to 1,271 s each on 16 vCPUs (AMD EPYC, Intel Xeon).", "PBEsol permittivity and Born charges by perturbation theory in VASP, 2 runs (20 atoms): 784 to 872 s each on 16 vCPUs (AMD EPYC).", "r²SCAN+rVV10 forces on displaced atoms in VASP, 5 runs (20 atoms): 498 to 1,099 s each on 16 vCPUs (AMD EPYC, Intel Xeon).", "LDA relaxation in VASP, 2 runs (20 atoms): 141 to 296 s each on 16 vCPUs (AMD EPYC).", "LDA forces on displaced atoms in VASP, 3 runs (20 atoms): 151 to 623 s each on 16 vCPUs (AMD EPYC).", "PBEsol levels on a fine mesh in VASP, 2 runs (20 atoms): 107 to 147 s each on 16 vCPUs (Intel Xeon)."]}